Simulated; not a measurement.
{"series": "Diffusion of Sn along interfaces of Cu (fcc)", "what_changes": "the liner or cap", "about": "These values are gathered from the members' own records, and the series may have further members that aren't given here. A pair of members is compared in the methods that have both. The methods disagree on it if two put it in opposite orders, each by more than any stated margin, and it's otherwise too close to tell if one is within that margin. Signs are counted likewise. A percentage is null where the mean size is within the margin. Agreement between methods doesn't show that they're right.", "quantities": [{"quantity": "activation energy in the easiest direction, in eV", "methods_and_checks": [{"for": ["coherent interface of Cu(111) with two sheets of h-BN", "coincidence interface of Cu(111) with two sheets of 2H-MoS2", "coincidence interface of Cu(111) with two sheets of graphene"], "about": "r²SCAN+rVV10 forms and saddles in the DFT code, from a learned potential's search, with the other methods as single points on those structures, scaled to their own lattices. They're at 0 K, with one defect in a small periodic cell. Each activation energy counts from the lowest state in its own cell, so an interface that binds the mover can have a higher one than the crystal and still carry more. H, B, C, N and O were made to travel only as interstitials. Guests weren't tried inside the liner or cap. This sort missed its lab check, of activation energies along wires' interfaces. Differences between liners or caps were off by 0.39 eV, or 128% of their measured size. Real liners and caps are often amorphous, and ours are crystals."}, {"for": ["coincidence interface of Cu(001) with TiN(001)", "coincidence interface of Cu(111) with Al-terminated wurtzite AlN(0001)", "coincidence interface of Cu(111) with Al-terminated α-Al2O3(0001)", "coincidence interface of Cu(111) with C-terminated 3C-SiC(-1-1-1)", "coincidence interface of Cu(111) with Mo(110)", "coincidence interface of Cu(111) with N-terminated TiN(111)", "coincidence interface of Cu(111) with N-terminated WC-type TaN(0001)", "coincidence interface of Cu(111) with N-terminated wurtzite AlN(000-1)", "coincidence interface of Cu(111) with O-terminated α-quartz SiO2(0001)", "coincidence interface of Cu(111) with Ru(0001)", "coincidence interface of Cu(111) with Si-terminated 3C-SiC(111)", "coincidence interface of Cu(111) with Ta-terminated WC-type TaN(0001)", "coincidence interface of Cu(111) with Ta-terminated rock-salt TaN(111)", "coincidence interface of Cu(111) with Ta-terminated trigonal Ta2N(0001)", "coincidence interface of Cu(111) with Ti(0001)", "coincidence interface of Cu(111) with Ti-terminated TiN(111)", "coincidence interface of Cu(111) with W(110)", "coincidence interface of Cu(111) with bcc Ta(110)", "coincidence interface of Cu(111) with β-Si3N4(0001)"], "about": "r²SCAN forms and saddles in the DFT code, from a learned potential's search, with the other methods as single points on those structures, scaled to their own lattices. They're at 0 K, with one defect in a small periodic cell. Each activation energy counts from the lowest state in its own cell, so an interface that binds the mover can have a higher one than the crystal and still carry more. H, B, C, N and O were made to travel only as interstitials. Guests weren't tried inside the liner or cap. This sort missed its lab check, of activation energies along wires' interfaces. Differences between liners or caps were off by 0.39 eV, or 128% of their measured size. Real liners and caps are often amorphous, and ours are crystals."}], "members": [{"member": "coherent interface of Cu(111) with two sheets of h-BN", "r²SCAN+rVV10": 1.63, "rev-vdW-DF2": 1.42, "RPBE+D4": 1.94}, {"member": "coincidence interface of Cu(001) with TiN(001)", "note": "For Sn as an interstitial, or on a site beside an interstitial Cu atom, at the interface: in this narrow cell it can travel through its periodic image, by a closed row of displaced atoms or by leaving a part of itself behind, which is no lone defect's route. Such forms, and the hops whose proposed paths do so, were set aside. ", "r²SCAN": 1.31, "PBEsol": 1.31, "RPBE": 1.1}, {"member": "coincidence interface of Cu(111) with Al-terminated wurtzite AlN(0001)", "r²SCAN": 1.69, "PBEsol": 1.73, "RPBE": 1.49}, {"member": "coincidence interface of Cu(111) with Al-terminated α-Al2O3(0001)", "note": "For Sn as an interstitial, or on a site beside an interstitial Cu atom, at the interface: the host can rebuild around it into a structure that is 0.44 eV lower in r²SCAN, at the relaxations' settings. That was set aside, so its forms here are only metastable, and a route through rebuilt ones might have a lower top. ", "r²SCAN": 1.75, "PBEsol": 1.84, "RPBE": 1.58}, {"member": "coincidence interface of Cu(111) with C-terminated 3C-SiC(-1-1-1)", "r²SCAN": 1.42, "PBEsol": 1.55, "RPBE": 1.27}, {"member": "coincidence interface of Cu(111) with Mo(110)", "r²SCAN": 1.58, "PBEsol": 1.68, "RPBE": 1.45}, {"member": "coincidence interface of Cu(111) with N-terminated TiN(111)", "r²SCAN": 1.14, "PBEsol": 1.25, "RPBE": 0.76}, {"member": "coincidence interface of Cu(111) with N-terminated WC-type TaN(0001)", "r²SCAN": 1.01, "PBEsol": 1.12, "RPBE": 0.79}, {"member": "coincidence interface of Cu(111) with N-terminated wurtzite AlN(000-1)", "note": "For Sn as an interstitial, or on a site beside an interstitial Cu atom, at the interface: in this narrow cell it can travel through its periodic image, by a closed row of displaced atoms or by leaving a part of itself behind, which is no lone defect's route. Such forms, and the hops whose proposed paths do so, were set aside. ", "r²SCAN": 1.32, "PBEsol": 1.29, "RPBE": 1.4}, {"member": "coincidence interface of Cu(111) with O-terminated α-quartz SiO2(0001)", "r²SCAN": 1.4, "PBEsol": 1.47, "RPBE": 1.16}, {"member": "coincidence interface of Cu(111) with Ru(0001)", "note": "This cell has three times the area of our usual one for this interface, in which a defect can join its own image, so other movers' values in that one aren't strictly comparable.", "r²SCAN": 1.46, "PBEsol": 1.57, "RPBE": 1.33}, {"member": "coincidence interface of Cu(111) with Si-terminated 3C-SiC(111)", "r²SCAN": 1.69, "PBEsol": 1.71, "RPBE": 1.52}, {"member": "coincidence interface of Cu(111) with Ta-terminated WC-type TaN(0001)", "note": "For Sn in place of Cu, with one Cu vacancy, at the interface: in this narrow cell it can travel through its periodic image, by a closed row of displaced atoms or by leaving a part of itself behind, which is no lone defect's route. Such forms, and the hops whose proposed paths do so, were set aside. For Sn in place of Cu, with one Cu vacancy, at the interface: at its highest point in either direction the two sides have sheared by 0.5 Å, which one defect couldn't do to a wide interface, so that barrier may depend on the cell's width.", "r²SCAN": 1.31, "PBEsol": 1.43, "RPBE": 1.14}, {"member": "coincidence interface of Cu(111) with Ta-terminated rock-salt TaN(111)", "note": "For Sn in place of Cu, with one Cu vacancy, at the interface: in this narrow cell it can travel through its periodic image, by a closed row of displaced atoms or by leaving a part of itself behind, which is no lone defect's route. Such forms, and the hops whose proposed paths do so, were set aside. ", "r²SCAN": 1.58, "PBEsol": 1.66, "RPBE": 1.45}, {"member": "coincidence interface of Cu(111) with Ta-terminated trigonal Ta2N(0001)", "note": "This cell has three times the area of our usual one for this interface, in which a defect can join its own image, so other movers' values in that one aren't strictly comparable.", "r²SCAN": 1.54, "PBEsol": 1.65, "RPBE": 1.4}, {"member": "coincidence interface of Cu(111) with Ti(0001)", "note": "For Sn in place of Cu, with one Cu vacancy, at the interface: its highest hop along [-101] moves 7 atoms at once, by 8.0 Å in all, in a cell only 8.8 Å wide, so its barrier may depend on that width.", "r²SCAN": 1.13, "PBEsol": 1.21, "RPBE": 1.0}, {"member": "coincidence interface of Cu(111) with Ti-terminated TiN(111)", "r²SCAN": 1.23, "PBEsol": 1.34, "RPBE": 1.11}, {"member": "coincidence interface of Cu(111) with W(110)", "r²SCAN": 1.47, "PBEsol": 1.54, "RPBE": 1.4}, {"member": "coincidence interface of Cu(111) with bcc Ta(110)", "note": "For Sn in place of Cu, with one Cu vacancy, at the interface: its highest hop along [-101] moves 8 atoms at once, by 12.6 Å in all, in a cell only 8.8 Å wide, so its barrier may depend on that width.", "r²SCAN": 1.64, "PBEsol": 1.71, "RPBE": 1.42}, {"member": "coincidence interface of Cu(111) with two sheets of 2H-MoS2", "r²SCAN+rVV10": 1.17, "rev-vdW-DF2": 1.05, "RPBE+D4": 1.49}, {"member": "coincidence interface of Cu(111) with two sheets of graphene", "note": "For Sn as an interstitial, or on a site beside an interstitial Cu atom, at the interface: in RPBE+D4, the program warns that its dispersion energy at its lowest form may not compare with other structures'.", "r²SCAN+rVV10": 1.6, "rev-vdW-DF2": 1.4, "RPBE+D4": 1.89}, {"member": "coincidence interface of Cu(111) with β-Si3N4(0001)", "r²SCAN": 1.66, "PBEsol": 1.74, "RPBE": 1.5}], "agreement": {"margin": 0.05, "all methods": {"on_each_member's_sign": {"agree": 22, "disagree": 0}, "on_each_pair's_order": {"agree": 128, "disagree": 4, "too_close_to_tell": 42}}, "PBEsol against r²SCAN": {"on_each_member's_sign": {"agree": 19, "disagree": 0}, "on_each_pair's_order": {"agree": 145, "disagree": 0, "too_close_to_tell": 26}, "mean_difference": 0.0774, "mean_absolute_difference_as_percent_of_the_mean_size": 5.6, "mean_absolute_difference_in_changes_between_members_as_percent_of_their_mean_size": 18.6}, "RPBE against r²SCAN": {"on_each_member's_sign": {"agree": 19, "disagree": 0}, "on_each_pair's_order": {"agree": 130, "disagree": 3, "too_close_to_tell": 38}, "mean_difference": -0.161, "mean_absolute_difference_as_percent_of_the_mean_size": 11.8, "mean_absolute_difference_in_changes_between_members_as_percent_of_their_mean_size": 35.6}}}, {"quantity": "segregation energy of the lowest state, in eV (negative where it's bound)"}, {"quantity": "activation energy in the easiest direction less the perfect crystal's, in eV", "methods_and_checks": [{"for": ["coherent interface of Cu(111) with two sheets of h-BN", "coincidence interface of Cu(111) with two sheets of 2H-MoS2", "coincidence interface of Cu(111) with two sheets of graphene"], "about": "r²SCAN+rVV10 forms and saddles in the DFT code, from a learned potential's search, with the other methods as single points on those structures, scaled to their own lattices. They're at 0 K, with one defect in a small periodic cell. Each activation energy counts from the lowest state in its own cell, so an interface that binds the mover can have a higher one than the crystal and still carry more. H, B, C, N and O were made to travel only as interstitials. Guests weren't tried inside the liner or cap. This sort missed its lab check, of activation energies along wires' interfaces. Differences between liners or caps were off by 0.39 eV, or 128% of their measured size. Real liners and caps are often amorphous, and ours are crystals."}, {"for": ["coincidence interface of Cu(001) with TiN(001)", "coincidence interface of Cu(111) with Al-terminated wurtzite AlN(0001)", "coincidence interface of Cu(111) with Al-terminated α-Al2O3(0001)", "coincidence interface of Cu(111) with C-terminated 3C-SiC(-1-1-1)", "coincidence interface of Cu(111) with Mo(110)", "coincidence interface of Cu(111) with N-terminated TiN(111)", "coincidence interface of Cu(111) with N-terminated WC-type TaN(0001)", "coincidence interface of Cu(111) with N-terminated wurtzite AlN(000-1)", "coincidence interface of Cu(111) with O-terminated α-quartz SiO2(0001)", "coincidence interface of Cu(111) with Ru(0001)", "coincidence interface of Cu(111) with Si-terminated 3C-SiC(111)", "coincidence interface of Cu(111) with Ta-terminated WC-type TaN(0001)", "coincidence interface of Cu(111) with Ta-terminated rock-salt TaN(111)", "coincidence interface of Cu(111) with Ta-terminated trigonal Ta2N(0001)", "coincidence interface of Cu(111) with Ti(0001)", "coincidence interface of Cu(111) with Ti-terminated TiN(111)", "coincidence interface of Cu(111) with W(110)", "coincidence interface of Cu(111) with bcc Ta(110)", "coincidence interface of Cu(111) with β-Si3N4(0001)"], "about": "r²SCAN forms and saddles in the DFT code, from a learned potential's search, with the other methods as single points on those structures, scaled to their own lattices. They're at 0 K, with one defect in a small periodic cell. Each activation energy counts from the lowest state in its own cell, so an interface that binds the mover can have a higher one than the crystal and still carry more. H, B, C, N and O were made to travel only as interstitials. Guests weren't tried inside the liner or cap. This sort missed its lab check, of activation energies along wires' interfaces. Differences between liners or caps were off by 0.39 eV, or 128% of their measured size. Real liners and caps are often amorphous, and ours are crystals."}], "members": [{"member": "coherent interface of Cu(111) with two sheets of h-BN", "r²SCAN+rVV10": -0.16, "rev-vdW-DF2": -0.15, "RPBE+D4": -0.28}, {"member": "coincidence interface of Cu(001) with TiN(001)", "note": "For Sn as an interstitial, or on a site beside an interstitial Cu atom, at the interface: in this narrow cell it can travel through its periodic image, by a closed row of displaced atoms or by leaving a part of itself behind, which is no lone defect's route. Such forms, and the hops whose proposed paths do so, were set aside. ", "r²SCAN": -0.37, "PBEsol": -0.46, "RPBE": -0.35}, {"member": "coincidence interface of Cu(111) with Al-terminated wurtzite AlN(0001)", "r²SCAN": 0.02, "PBEsol": -0.05, "RPBE": 0.04}, {"member": "coincidence interface of Cu(111) with Al-terminated α-Al2O3(0001)", "note": "For Sn as an interstitial, or on a site beside an interstitial Cu atom, at the interface: the host can rebuild around it into a structure that is 0.44 eV lower in r²SCAN, at the relaxations' settings. That was set aside, so its forms here are only metastable, and a route through rebuilt ones might have a lower top. ", "r²SCAN": 0.07, "PBEsol": 0.07, "RPBE": 0.13}, {"member": "coincidence interface of Cu(111) with C-terminated 3C-SiC(-1-1-1)", "r²SCAN": -0.26, "PBEsol": -0.22, "RPBE": -0.19}, {"member": "coincidence interface of Cu(111) with Mo(110)", "r²SCAN": -0.1, "PBEsol": -0.09, "RPBE": 0.0}, {"member": "coincidence interface of Cu(111) with N-terminated TiN(111)", "r²SCAN": -0.54, "PBEsol": -0.53, "RPBE": -0.7}, {"member": "coincidence interface of Cu(111) with N-terminated WC-type TaN(0001)", "r²SCAN": -0.66, "PBEsol": -0.66, "RPBE": -0.67}, {"member": "coincidence interface of Cu(111) with N-terminated wurtzite AlN(000-1)", "note": "For Sn as an interstitial, or on a site beside an interstitial Cu atom, at the interface: in this narrow cell it can travel through its periodic image, by a closed row of displaced atoms or by leaving a part of itself behind, which is no lone defect's route. Such forms, and the hops whose proposed paths do so, were set aside. ", "r²SCAN": -0.35, "PBEsol": -0.48, "RPBE": -0.05}, {"member": "coincidence interface of Cu(111) with O-terminated α-quartz SiO2(0001)", "r²SCAN": -0.27, "PBEsol": -0.31, "RPBE": -0.3}, {"member": "coincidence interface of Cu(111) with Ru(0001)", "note": "This cell has three times the area of our usual one for this interface, in which a defect can join its own image, so other movers' values in that one aren't strictly comparable.", "r²SCAN": -0.22, "PBEsol": -0.21, "RPBE": -0.13}, {"member": "coincidence interface of Cu(111) with Si-terminated 3C-SiC(111)", "r²SCAN": 0.01, "PBEsol": -0.06, "RPBE": 0.06}, {"member": "coincidence interface of Cu(111) with Ta-terminated WC-type TaN(0001)", "note": "For Sn in place of Cu, with one Cu vacancy, at the interface: in this narrow cell it can travel through its periodic image, by a closed row of displaced atoms or by leaving a part of itself behind, which is no lone defect's route. Such forms, and the hops whose proposed paths do so, were set aside. For Sn in place of Cu, with one Cu vacancy, at the interface: at its highest point in either direction the two sides have sheared by 0.5 Å, which one defect couldn't do to a wide interface, so that barrier may depend on the cell's width.", "r²SCAN": -0.37, "PBEsol": -0.35, "RPBE": -0.32}, {"member": "coincidence interface of Cu(111) with Ta-terminated rock-salt TaN(111)", "note": "For Sn in place of Cu, with one Cu vacancy, at the interface: in this narrow cell it can travel through its periodic image, by a closed row of displaced atoms or by leaving a part of itself behind, which is no lone defect's route. Such forms, and the hops whose proposed paths do so, were set aside. ", "r²SCAN": -0.1, "PBEsol": -0.11, "RPBE": -0.01}, {"member": "coincidence interface of Cu(111) with Ta-terminated trigonal Ta2N(0001)", "note": "This cell has three times the area of our usual one for this interface, in which a defect can join its own image, so other movers' values in that one aren't strictly comparable.", "r²SCAN": -0.14, "PBEsol": -0.12, "RPBE": -0.05}, {"member": "coincidence interface of Cu(111) with Ti(0001)", "note": "For Sn in place of Cu, with one Cu vacancy, at the interface: its highest hop along [-101] moves 7 atoms at once, by 8.0 Å in all, in a cell only 8.8 Å wide, so its barrier may depend on that width.", "r²SCAN": -0.55, "PBEsol": -0.57, "RPBE": -0.45}, {"member": "coincidence interface of Cu(111) with Ti-terminated TiN(111)", "r²SCAN": -0.45, "PBEsol": -0.43}, {"member": "coincidence interface of Cu(111) with W(110)", "r²SCAN": -0.2, "PBEsol": -0.24, "RPBE": -0.05}, {"member": "coincidence interface of Cu(111) with bcc Ta(110)", "note": "For Sn in place of Cu, with one Cu vacancy, at the interface: its highest hop along [-101] moves 8 atoms at once, by 12.6 Å in all, in a cell only 8.8 Å wide, so its barrier may depend on that width.", "r²SCAN": -0.04, "PBEsol": -0.07, "RPBE": -0.04}, {"member": "coincidence interface of Cu(111) with two sheets of 2H-MoS2", "r²SCAN+rVV10": -0.62, "rev-vdW-DF2": -0.52, "RPBE+D4": -0.73}, {"member": "coincidence interface of Cu(111) with two sheets of graphene", "note": "For Sn as an interstitial, or on a site beside an interstitial Cu atom, at the interface: in RPBE+D4, the program warns that its dispersion energy at its lowest form may not compare with other structures'.", "r²SCAN+rVV10": -0.19, "rev-vdW-DF2": -0.17, "RPBE+D4": -0.33}, {"member": "coincidence interface of Cu(111) with β-Si3N4(0001)", "r²SCAN": -0.02, "PBEsol": -0.03, "RPBE": 0.04}]}, {"quantity": "activation energy of that mover's dilute flux in the easiest direction less the perfect crystal's, in eV (with the segregation energy counted)", "methods_and_checks": [{"for": ["coherent interface of Cu(111) with two sheets of h-BN", "coincidence interface of Cu(111) with two sheets of 2H-MoS2", "coincidence interface of Cu(111) with two sheets of graphene"], "about": "r²SCAN+rVV10 forms and saddles in the DFT code, from a learned potential's search, with the other methods as single points on those structures, scaled to their own lattices. They're at 0 K, with one defect in a small periodic cell. Each activation energy counts from the lowest state in its own cell, so an interface that binds the mover can have a higher one than the crystal and still carry more. H, B, C, N and O were made to travel only as interstitials. Guests weren't tried inside the liner or cap. This sort missed its lab check, of activation energies along wires' interfaces. Differences between liners or caps were off by 0.39 eV, or 128% of their measured size. Real liners and caps are often amorphous, and ours are crystals."}, {"for": ["coincidence interface of Cu(001) with TiN(001)", "coincidence interface of Cu(111) with Al-terminated wurtzite AlN(0001)", "coincidence interface of Cu(111) with Al-terminated α-Al2O3(0001)", "coincidence interface of Cu(111) with C-terminated 3C-SiC(-1-1-1)", "coincidence interface of Cu(111) with Mo(110)", "coincidence interface of Cu(111) with N-terminated TiN(111)", "coincidence interface of Cu(111) with N-terminated WC-type TaN(0001)", "coincidence interface of Cu(111) with N-terminated wurtzite AlN(000-1)", "coincidence interface of Cu(111) with O-terminated α-quartz SiO2(0001)", "coincidence interface of Cu(111) with Ru(0001)", "coincidence interface of Cu(111) with Si-terminated 3C-SiC(111)", "coincidence interface of Cu(111) with Ta-terminated WC-type TaN(0001)", "coincidence interface of Cu(111) with Ta-terminated rock-salt TaN(111)", "coincidence interface of Cu(111) with Ta-terminated trigonal Ta2N(0001)", "coincidence interface of Cu(111) with Ti(0001)", "coincidence interface of Cu(111) with Ti-terminated TiN(111)", "coincidence interface of Cu(111) with W(110)", "coincidence interface of Cu(111) with bcc Ta(110)", "coincidence interface of Cu(111) with β-Si3N4(0001)"], "about": "r²SCAN forms and saddles in the DFT code, from a learned potential's search, with the other methods as single points on those structures, scaled to their own lattices. They're at 0 K, with one defect in a small periodic cell. Each activation energy counts from the lowest state in its own cell, so an interface that binds the mover can have a higher one than the crystal and still carry more. H, B, C, N and O were made to travel only as interstitials. Guests weren't tried inside the liner or cap. This sort missed its lab check, of activation energies along wires' interfaces. Differences between liners or caps were off by 0.39 eV, or 128% of their measured size. Real liners and caps are often amorphous, and ours are crystals."}], "members": [{"member": "coherent interface of Cu(111) with two sheets of h-BN", "r²SCAN+rVV10": -1.27, "rev-vdW-DF2": -1.15, "RPBE+D4": -1.4}, {"member": "coincidence interface of Cu(001) with TiN(001)", "note": "For Sn as an interstitial, or on a site beside an interstitial Cu atom, at the interface: in this narrow cell it can travel through its periodic image, by a closed row of displaced atoms or by leaving a part of itself behind, which is no lone defect's route. Such forms, and the hops whose proposed paths do so, were set aside. ", "r²SCAN": -1.17, "PBEsol": -1.27, "RPBE": -1.07}, {"member": "coincidence interface of Cu(111) with Al-terminated wurtzite AlN(0001)", "r²SCAN": -0.37, "PBEsol": -0.33, "RPBE": -0.33}, {"member": "coincidence interface of Cu(111) with Al-terminated α-Al2O3(0001)", "note": "For Sn as an interstitial, or on a site beside an interstitial Cu atom, at the interface: the host can rebuild around it into a structure that is 0.44 eV lower in r²SCAN, at the relaxations' settings. That was set aside, so its forms here are only metastable, and a route through rebuilt ones might have a lower top. ", "r²SCAN": -0.91, "PBEsol": -0.93, "RPBE": -0.83}, {"member": "coincidence interface of Cu(111) with C-terminated 3C-SiC(-1-1-1)", "r²SCAN": -0.55, "PBEsol": -0.47, "RPBE": -0.5}, {"member": "coincidence interface of Cu(111) with Mo(110)", "r²SCAN": -0.49, "PBEsol": -0.45, "RPBE": -0.47}, {"member": "coincidence interface of Cu(111) with N-terminated TiN(111)", "r²SCAN": -0.58, "PBEsol": -0.51, "RPBE": -0.85}, {"member": "coincidence interface of Cu(111) with N-terminated WC-type TaN(0001)", "r²SCAN": -0.6, "PBEsol": -0.61, "RPBE": -0.76}, {"member": "coincidence interface of Cu(111) with N-terminated wurtzite AlN(000-1)", "note": "For Sn as an interstitial, or on a site beside an interstitial Cu atom, at the interface: in this narrow cell it can travel through its periodic image, by a closed row of displaced atoms or by leaving a part of itself behind, which is no lone defect's route. Such forms, and the hops whose proposed paths do so, were set aside. ", "r²SCAN": -1.2, "PBEsol": -1.43, "RPBE": -0.9}, {"member": "coincidence interface of Cu(111) with O-terminated α-quartz SiO2(0001)", "r²SCAN": -0.98, "PBEsol": -1.12, "RPBE": -0.84}, {"member": "coincidence interface of Cu(111) with Ru(0001)", "note": "This cell has three times the area of our usual one for this interface, in which a defect can join its own image, so other movers' values in that one aren't strictly comparable.", "r²SCAN": -0.66, "PBEsol": -0.63, "RPBE": -0.63}, {"member": "coincidence interface of Cu(111) with Si-terminated 3C-SiC(111)", "r²SCAN": -0.27, "PBEsol": -0.26, "RPBE": -0.26}, {"member": "coincidence interface of Cu(111) with Ta-terminated WC-type TaN(0001)", "note": "For Sn in place of Cu, with one Cu vacancy, at the interface: in this narrow cell it can travel through its periodic image, by a closed row of displaced atoms or by leaving a part of itself behind, which is no lone defect's route. Such forms, and the hops whose proposed paths do so, were set aside. For Sn in place of Cu, with one Cu vacancy, at the interface: at its highest point in either direction the two sides have sheared by 0.5 Å, which one defect couldn't do to a wide interface, so that barrier may depend on the cell's width.", "r²SCAN": -0.47, "PBEsol": -0.44, "RPBE": -0.52}, {"member": "coincidence interface of Cu(111) with Ta-terminated rock-salt TaN(111)", "note": "For Sn in place of Cu, with one Cu vacancy, at the interface: in this narrow cell it can travel through its periodic image, by a closed row of displaced atoms or by leaving a part of itself behind, which is no lone defect's route. Such forms, and the hops whose proposed paths do so, were set aside. ", "r²SCAN": -0.43, "PBEsol": -0.45, "RPBE": -0.42}, {"member": "coincidence interface of Cu(111) with Ta-terminated trigonal Ta2N(0001)", "note": "This cell has three times the area of our usual one for this interface, in which a defect can join its own image, so other movers' values in that one aren't strictly comparable.", "r²SCAN": -0.43, "PBEsol": -0.43, "RPBE": -0.39}, {"member": "coincidence interface of Cu(111) with Ti(0001)", "note": "For Sn in place of Cu, with one Cu vacancy, at the interface: its highest hop along [-101] moves 7 atoms at once, by 8.0 Å in all, in a cell only 8.8 Å wide, so its barrier may depend on that width.", "r²SCAN": -0.8, "PBEsol": -0.84, "RPBE": -0.73}, {"member": "coincidence interface of Cu(111) with Ti-terminated TiN(111)", "r²SCAN": -0.8, "PBEsol": -0.81, "RPBE": -0.75}, {"member": "coincidence interface of Cu(111) with W(110)", "r²SCAN": -0.44, "PBEsol": -0.44, "RPBE": -0.4}, {"member": "coincidence interface of Cu(111) with bcc Ta(110)", "note": "For Sn in place of Cu, with one Cu vacancy, at the interface: its highest hop along [-101] moves 8 atoms at once, by 12.6 Å in all, in a cell only 8.8 Å wide, so its barrier may depend on that width.", "r²SCAN": -0.52, "PBEsol": -0.49, "RPBE": -0.52}, {"member": "coincidence interface of Cu(111) with two sheets of 2H-MoS2", "r²SCAN+rVV10": -0.57, "rev-vdW-DF2": -0.55, "RPBE+D4": -0.7}, {"member": "coincidence interface of Cu(111) with two sheets of graphene", "note": "For Sn as an interstitial, or on a site beside an interstitial Cu atom, at the interface: in RPBE+D4, the program warns that its dispersion energy at its lowest form may not compare with other structures'.", "r²SCAN+rVV10": -1.38, "rev-vdW-DF2": -1.25, "RPBE+D4": -1.56}, {"member": "coincidence interface of Cu(111) with β-Si3N4(0001)", "r²SCAN": -0.45, "PBEsol": -0.48, "RPBE": -0.38}], "agreement": {"margin": 0.05, "all methods": {"on_each_member's_sign": {"agree": 22, "disagree": 0}, "on_each_pair's_order": {"agree": 129, "disagree": 6, "too_close_to_tell": 39}}, "PBEsol against r²SCAN": {"on_each_member's_sign": {"agree": 19, "disagree": 0}, "on_each_pair's_order": {"agree": 136, "disagree": 0, "too_close_to_tell": 35}, "mean_difference": -0.0142, "mean_absolute_difference_as_percent_of_the_mean_size": 7.7, "mean_absolute_difference_in_changes_between_members_as_percent_of_their_mean_size": 25.9}, "RPBE against r²SCAN": {"on_each_member's_sign": {"agree": 19, "disagree": 0}, "on_each_pair's_order": {"agree": 136, "disagree": 4, "too_close_to_tell": 31}, "mean_difference": 0.03, "mean_absolute_difference_as_percent_of_the_mean_size": 12.6, "mean_absolute_difference_in_changes_between_members_as_percent_of_their_mean_size": 38.1}}}]}